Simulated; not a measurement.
{"series": "On fluorinated β-Ga₂O₃(010), with 11.6 F per nm², one Ga atom takes 1 of a neutral base", "what_changes": "the ligand", "about": "These values are gathered from the members' own records, and the series may have further members that aren't given here. A pair of members is compared in the methods that have both. The methods disagree on it if two put it in opposite orders, each by more than any stated margin, and it's otherwise too close to tell if one is within that margin. Signs are counted likewise. A percentage is null where the mean size is within the margin. Agreement between methods doesn't show that they're right.", "quantities": [{"quantity": "the energy to take up the last ligand, in eV", "methods_and_checks": ["A model of a step in thermal atomic layer etching. Materials and reagents are varied systematically, so this pair needn't be a known or workable etch. Each value is the energy of its equation's right side less the left, so a large positive one is a very unfavourable step. What isn't in square brackets is a gas. Each gas is the one written molecule, though some would condense or form dimers, as those of Al and Ga do strongly. Plane-wave PAW DFT, with no zero-point terms. Learned potentials proposed the structures, r²SCAN+rVV10 converged them, and any other method is a single point on those. RPBE has no dispersion term, so can put a state that dispersion binds, as it does a large adsorbed molecule, far too high. This sort of step hasn't been checked against measurements on surfaces. With two or more ligands on the atom, one search alone can miss a far lower form. "], "members": [{"member": "CH₃CN", "note": "[surface] + CH₃CN → [Ga with 1 CH₃CN]. The whole face can rebuild to a lower form.", "r²SCAN+rVV10": -1.55, "HSE06-D3(BJ)": -1.5, "rev-vdW-DF2": -1.35, "RPBE": -0.73, "ωB97M-V": -1.48}, {"member": "CO", "note": "[surface] + CO → [Ga with 1 CO]. The whole face can rebuild to a lower form.", "r²SCAN+rVV10": -0.84, "HSE06-D3(BJ)": -0.75, "rev-vdW-DF2": -0.69, "RPBE": -0.3, "ωB97M-V": -0.71}, {"member": "DME", "note": "[surface] + DME → [Ga with 1 DME]. DME is 1,2-dimethoxyethane. The whole face can rebuild to a lower form.", "r²SCAN+rVV10": -2.19, "HSE06-D3(BJ)": -1.87, "rev-vdW-DF2": -1.73, "RPBE": -0.02, "ωB97M-V": -2.21}, {"member": "NH₃", "note": "[surface] + NH₃ → [Ga with 1 NH₃]. The whole face can rebuild to a lower form.", "r²SCAN+rVV10": -2.2, "HSE06-D3(BJ)": -2.16, "rev-vdW-DF2": -1.98, "RPBE": -1.46, "ωB97M-V": -2.12}, {"member": "NMe₃", "note": "[surface] + NMe₃ → [Ga with 1 NMe₃]. NMe₃ is trimethylamine. The whole face can rebuild to a lower form.", "r²SCAN+rVV10": -1.92, "HSE06-D3(BJ)": -1.78, "rev-vdW-DF2": -1.66, "RPBE": -0.6, "ωB97M-V": -1.89}, {"member": "N₂H₄", "note": "[surface] + N₂H₄ → [Ga with 1 N₂H₄]. The whole face can rebuild to a lower form.", "r²SCAN+rVV10": -2.32, "HSE06-D3(BJ)": -2.19, "rev-vdW-DF2": -2.07, "RPBE": -1.38, "ωB97M-V": -2.19}, {"member": "PEt₃", "note": "[surface] + PEt₃ → [Ga with 1 PEt₃]. PEt₃ is triethylphosphine. The whole face can rebuild to a lower form.", "r²SCAN+rVV10": -2.67, "HSE06-D3(BJ)": -2.68, "rev-vdW-DF2": -2.37, "RPBE": -1.06, "ωB97M-V": -2.57}, {"member": "PMe₃", "note": "[surface] + PMe₃ → [Ga with 1 PMe₃]. PMe₃ is trimethylphosphine. The whole face can rebuild to a lower form.", "r²SCAN+rVV10": -2.51, "HSE06-D3(BJ)": -2.54, "rev-vdW-DF2": -2.26, "RPBE": -1.35, "ωB97M-V": -2.39}, {"member": "THF", "note": "[surface] + THF → [Ga with 1 THF]. THF is tetrahydrofuran. The whole face can rebuild to a lower form.", "r²SCAN+rVV10": -1.88, "HSE06-D3(BJ)": -1.72, "rev-vdW-DF2": -1.58, "RPBE": -0.65, "ωB97M-V": -1.86}, {"member": "TMEDA", "note": "[surface] + TMEDA → [Ga with 1 TMEDA]. TMEDA is tetramethylethylenediamine. The whole face can rebuild to a lower form.", "r²SCAN+rVV10": -2.86, "HSE06-D3(BJ)": -2.59, "rev-vdW-DF2": -2.39, "RPBE": -0.25, "ωB97M-V": -2.88}, {"member": "en", "note": "[surface] + en → [Ga with 1 en]. en is ethylenediamine. The whole face can rebuild to a lower form.", "r²SCAN+rVV10": -3.42, "HSE06-D3(BJ)": -3.22, "rev-vdW-DF2": -3.06, "RPBE": -1.74, "ωB97M-V": -3.35}, {"member": "py", "note": "[surface] + pyridine → [Ga with 1 py]. py is pyridine. The whole face can rebuild to a lower form.", "r²SCAN+rVV10": -2.16, "HSE06-D3(BJ)": -2.08, "rev-vdW-DF2": -1.93, "RPBE": -1.05, "ωB97M-V": -2.12}], "agreement": {"margin": 0.03, "all methods but RPBE": {"on_each_member's_sign": {"agree": 12, "disagree": 0}, "on_each_pair's_order": {"agree": 59, "disagree": 3, "too_close_to_tell": 4}}, "all methods": {"on_each_member's_sign": {"agree": 11, "disagree": 0, "too_close_to_tell": 1}, "on_each_pair's_order": {"agree": 39, "disagree": 23, "too_close_to_tell": 4}}, "HSE06-D3(BJ) against r²SCAN+rVV10": {"on_each_member's_sign": {"agree": 12, "disagree": 0}, "on_each_pair's_order": {"agree": 62, "disagree": 1, "too_close_to_tell": 3}, "mean_difference": 0.12, "mean_absolute_difference_as_percent_of_the_mean_size": 5.7, "mean_absolute_difference_in_changes_between_members_as_percent_of_their_mean_size": 16.8}, "rev-vdW-DF2 against r²SCAN+rVV10": {"on_each_member's_sign": {"agree": 12, "disagree": 0}, "on_each_pair's_order": {"agree": 63, "disagree": 0, "too_close_to_tell": 3}, "mean_difference": 0.287, "mean_absolute_difference_as_percent_of_the_mean_size": 13.0, "mean_absolute_difference_in_changes_between_members_as_percent_of_their_mean_size": 15.0}, "ωB97M-V against r²SCAN+rVV10": {"on_each_member's_sign": {"agree": 12, "disagree": 0}, "on_each_pair's_order": {"agree": 61, "disagree": 0, "too_close_to_tell": 5}, "mean_difference": 0.0625, "mean_absolute_difference_as_percent_of_the_mean_size": 3.1, "mean_absolute_difference_in_changes_between_members_as_percent_of_their_mean_size": 8.5}, "RPBE against r²SCAN+rVV10": {"on_each_member's_sign": {"agree": 11, "disagree": 0, "too_close_to_tell": 1}, "on_each_pair's_order": {"agree": 41, "disagree": 21, "too_close_to_tell": 4}, "mean_difference": 1.33, "mean_absolute_difference_as_percent_of_the_mean_size": 60.1, "mean_absolute_difference_in_changes_between_members_as_percent_of_their_mean_size": 93.0}}}, {"quantity": "the energy for the atom to leave with its ligands, in eV", "methods_and_checks": ["A model of a step in thermal atomic layer etching. Materials and reagents are varied systematically, so this pair needn't be a known or workable etch. Each value is the energy of its equation's right side less the left, so a large positive one is a very unfavourable step. What isn't in square brackets is a gas. Each gas is the one written molecule, though some would condense or form dimers, as those of Al and Ga do strongly. Plane-wave PAW DFT, with no zero-point terms. Learned potentials proposed the structures, r²SCAN+rVV10 converged them, and any other method is a single point on those. RPBE has no dispersion term, so can put a state that dispersion binds, as it does a large adsorbed molecule, far too high. This sort of step hasn't been checked against measurements on surfaces. With two or more ligands on the atom, one search alone can miss a far lower form. "], "members": [{"member": "CH₃CN", "note": "[Ga with 1 CH₃CN] → [vacancy] + GaF₃(CH₃CN). In r²SCAN+rVV10 the vacancy can heal by 1.2 eV. The whole face can rebuild to a lower form.", "r²SCAN+rVV10": 5.25, "HSE06-D3(BJ)": 4.65, "rev-vdW-DF2": 4.23, "RPBE": 2.07, "ωB97M-V": 5.19}, {"member": "CO", "note": "[Ga with 1 CO] → [vacancy] + GaF₃(CO). In r²SCAN+rVV10 the vacancy can heal by 1.2 eV. The whole face can rebuild to a lower form.", "r²SCAN+rVV10": 5.2, "HSE06-D3(BJ)": 4.55, "rev-vdW-DF2": 4.18, "RPBE": 2.17, "ωB97M-V": 5.1}, {"member": "DME", "note": "[Ga with 1 DME] → [vacancy] + GaF₃(DME). In r²SCAN+rVV10 the vacancy can heal by 1.2 eV. The whole face can rebuild to a lower form.", "r²SCAN+rVV10": 5.57, "HSE06-D3(BJ)": 4.87, "rev-vdW-DF2": 4.43, "RPBE": 1.55, "ωB97M-V": 5.59}, {"member": "NH₃", "note": "[Ga with 1 NH₃] → [vacancy] + GaF₃(NH₃). In r²SCAN+rVV10 the vacancy can heal by 1.2 eV. The whole face can rebuild to a lower form.", "r²SCAN+rVV10": 5.44, "HSE06-D3(BJ)": 4.86, "rev-vdW-DF2": 4.42, "RPBE": 2.37, "ωB97M-V": 5.36}, {"member": "NMe₃", "note": "[Ga with 1 NMe₃] → [vacancy] + GaF₃(NMe₃). In r²SCAN+rVV10 the vacancy can heal by 1.2 eV. The whole face can rebuild to a lower form.", "r²SCAN+rVV10": 4.86, "HSE06-D3(BJ)": 4.25, "rev-vdW-DF2": 3.85, "RPBE": 1.46, "ωB97M-V": 4.83}, {"member": "N₂H₄", "note": "[Ga with 1 N₂H₄] → [vacancy] + GaF₃(N₂H₄). In r²SCAN+rVV10 the vacancy can heal by 1.2 eV. The whole face can rebuild to a lower form.", "r²SCAN+rVV10": 5.49, "HSE06-D3(BJ)": 4.85, "rev-vdW-DF2": 4.46, "RPBE": 2.3, "ωB97M-V": 5.39}, {"member": "PEt₃", "note": "[Ga with 1 PEt₃] → [vacancy] + GaF₃(PEt₃). In r²SCAN+rVV10 the vacancy can heal by 1.2 eV. The whole face can rebuild to a lower form.", "r²SCAN+rVV10": 5.64, "HSE06-D3(BJ)": 5.1, "rev-vdW-DF2": 4.57, "RPBE": 1.81, "ωB97M-V": 5.62}, {"member": "PMe₃", "note": "[Ga with 1 PMe₃] → [vacancy] + GaF₃(PMe₃). In r²SCAN+rVV10 the vacancy can heal by 1.2 eV. The whole face can rebuild to a lower form.", "r²SCAN+rVV10": 5.64, "HSE06-D3(BJ)": 5.1, "rev-vdW-DF2": 4.6, "RPBE": 2.17, "ωB97M-V": 5.6}, {"member": "THF", "note": "[Ga with 1 THF] → [vacancy] + GaF₃(THF). In r²SCAN+rVV10 the vacancy can heal by 1.2 eV. The whole face can rebuild to a lower form.", "r²SCAN+rVV10": 5.32, "HSE06-D3(BJ)": 4.7, "rev-vdW-DF2": 4.27, "RPBE": 1.98, "ωB97M-V": 5.3}, {"member": "TMEDA", "note": "[Ga with 1 TMEDA] → [vacancy] + GaF₃(TMEDA). In r²SCAN+rVV10 the vacancy can heal by 1.2 eV. The whole face can rebuild to a lower form.", "r²SCAN+rVV10": 5.47, "HSE06-D3(BJ)": 4.84, "rev-vdW-DF2": 4.34, "RPBE": 1.17, "ωB97M-V": 5.52}, {"member": "en", "note": "[Ga with 1 en] → [vacancy] + GaF₃(en). In r²SCAN+rVV10 the vacancy can heal by 1.2 eV. The whole face can rebuild to a lower form.", "r²SCAN+rVV10": 6.22, "HSE06-D3(BJ)": 5.56, "rev-vdW-DF2": 5.14, "RPBE": 2.52, "ωB97M-V": 6.19}, {"member": "py", "note": "[Ga with 1 py] → [vacancy] + GaF₃(py). In r²SCAN+rVV10 the vacancy can heal by 1.2 eV. The whole face can rebuild to a lower form.", "r²SCAN+rVV10": 5.26, "HSE06-D3(BJ)": 4.65, "rev-vdW-DF2": 4.24, "RPBE": 1.92, "ωB97M-V": 5.23}], "agreement": {"margin": 0.03, "all methods but RPBE": {"on_each_member's_sign": {"agree": 12, "disagree": 0}, "on_each_pair's_order": {"agree": 55, "disagree": 2, "too_close_to_tell": 9}}, "all methods": {"on_each_member's_sign": {"agree": 12, "disagree": 0}, "on_each_pair's_order": {"agree": 33, "disagree": 27, "too_close_to_tell": 6}}, "HSE06-D3(BJ) against r²SCAN+rVV10": {"on_each_member's_sign": {"agree": 12, "disagree": 0}, "on_each_pair's_order": {"agree": 58, "disagree": 0, "too_close_to_tell": 8}, "mean_difference": -0.615, "mean_absolute_difference_as_percent_of_the_mean_size": 11.3, "mean_absolute_difference_in_changes_between_members_as_percent_of_their_mean_size": 15.2}, "rev-vdW-DF2 against r²SCAN+rVV10": {"on_each_member's_sign": {"agree": 12, "disagree": 0}, "on_each_pair's_order": {"agree": 59, "disagree": 0, "too_close_to_tell": 7}, "mean_difference": -1.05, "mean_absolute_difference_as_percent_of_the_mean_size": 19.3, "mean_absolute_difference_in_changes_between_members_as_percent_of_their_mean_size": 13.4}, "ωB97M-V against r²SCAN+rVV10": {"on_each_member's_sign": {"agree": 12, "disagree": 0}, "on_each_pair's_order": {"agree": 59, "disagree": 0, "too_close_to_tell": 7}, "mean_difference": -0.0367, "mean_absolute_difference_as_percent_of_the_mean_size": 0.9, "mean_absolute_difference_in_changes_between_members_as_percent_of_their_mean_size": 14.2}, "RPBE against r²SCAN+rVV10": {"on_each_member's_sign": {"agree": 12, "disagree": 0}, "on_each_pair's_order": {"agree": 37, "disagree": 24, "too_close_to_tell": 5}, "mean_difference": -3.49, "mean_absolute_difference_as_percent_of_the_mean_size": 64.1, "mean_absolute_difference_in_changes_between_members_as_percent_of_their_mean_size": 126.7}}}, {"quantity": "the energy of the whole removal from this site, in eV", "methods_and_checks": ["A model of a step in thermal atomic layer etching. Materials and reagents are varied systematically, so this pair needn't be a known or workable etch. Each value is the energy of its equation's right side less the left, so a large positive one is a very unfavourable step. What isn't in square brackets is a gas. Each gas is the one written molecule, though some would condense or form dimers, as those of Al and Ga do strongly. Plane-wave PAW DFT, with no zero-point terms. Learned potentials proposed the structures, r²SCAN+rVV10 converged them, and any other method is a single point on those. RPBE has no dispersion term, so can put a state that dispersion binds, as it does a large adsorbed molecule, far too high. This sort of step hasn't been checked against measurements on surfaces. With two or more ligands on the atom, one search alone can miss a far lower form. "], "members": [{"member": "CH₃CN", "note": "[surface] + CH₃CN → [vacancy] + GaF₃(CH₃CN). In r²SCAN+rVV10 the vacancy can heal by 1.2 eV. The whole face can rebuild to a lower form.", "r²SCAN+rVV10": 3.7, "HSE06-D3(BJ)": 3.15, "rev-vdW-DF2": 2.89, "RPBE": 1.34, "ωB97M-V": 3.71}, {"member": "CO", "note": "[surface] + CO → [vacancy] + GaF₃(CO). In r²SCAN+rVV10 the vacancy can heal by 1.2 eV. The whole face can rebuild to a lower form.", "r²SCAN+rVV10": 4.36, "HSE06-D3(BJ)": 3.8, "rev-vdW-DF2": 3.49, "RPBE": 1.87, "ωB97M-V": 4.4}, {"member": "DME", "note": "[surface] + DME → [vacancy] + GaF₃(DME). In r²SCAN+rVV10 the vacancy can heal by 1.2 eV. The whole face can rebuild to a lower form.", "r²SCAN+rVV10": 3.37, "HSE06-D3(BJ)": 3.0, "rev-vdW-DF2": 2.7, "RPBE": 1.53, "ωB97M-V": 3.38}, {"member": "NH₃", "note": "[surface] + NH₃ → [vacancy] + GaF₃(NH₃). In r²SCAN+rVV10 the vacancy can heal by 1.2 eV. The whole face can rebuild to a lower form.", "r²SCAN+rVV10": 3.24, "HSE06-D3(BJ)": 2.7, "rev-vdW-DF2": 2.44, "RPBE": 0.91, "ωB97M-V": 3.24}, {"member": "NMe₃", "note": "[surface] + NMe₃ → [vacancy] + GaF₃(NMe₃). In r²SCAN+rVV10 the vacancy can heal by 1.2 eV. The whole face can rebuild to a lower form.", "r²SCAN+rVV10": 2.94, "HSE06-D3(BJ)": 2.47, "rev-vdW-DF2": 2.19, "RPBE": 0.86, "ωB97M-V": 2.94}, {"member": "N₂H₄", "note": "[surface] + N₂H₄ → [vacancy] + GaF₃(N₂H₄). In r²SCAN+rVV10 the vacancy can heal by 1.2 eV. The whole face can rebuild to a lower form.", "r²SCAN+rVV10": 3.18, "HSE06-D3(BJ)": 2.67, "rev-vdW-DF2": 2.39, "RPBE": 0.92, "ωB97M-V": 3.2}, {"member": "PEt₃", "note": "[surface] + PEt₃ → [vacancy] + GaF₃(PEt₃). In r²SCAN+rVV10 the vacancy can heal by 1.2 eV. The whole face can rebuild to a lower form.", "r²SCAN+rVV10": 2.97, "HSE06-D3(BJ)": 2.42, "rev-vdW-DF2": 2.2, "RPBE": 0.76, "ωB97M-V": 3.06}, {"member": "PMe₃", "note": "[surface] + PMe₃ → [vacancy] + GaF₃(PMe₃). In r²SCAN+rVV10 the vacancy can heal by 1.2 eV. The whole face can rebuild to a lower form.", "r²SCAN+rVV10": 3.12, "HSE06-D3(BJ)": 2.56, "rev-vdW-DF2": 2.34, "RPBE": 0.82, "ωB97M-V": 3.21}, {"member": "THF", "note": "[surface] + THF → [vacancy] + GaF₃(THF). In r²SCAN+rVV10 the vacancy can heal by 1.2 eV. The whole face can rebuild to a lower form.", "r²SCAN+rVV10": 3.44, "HSE06-D3(BJ)": 2.99, "rev-vdW-DF2": 2.69, "RPBE": 1.33, "ωB97M-V": 3.44}, {"member": "TMEDA", "note": "[surface] + TMEDA → [vacancy] + GaF₃(TMEDA). In r²SCAN+rVV10 the vacancy can heal by 1.2 eV. The whole face can rebuild to a lower form.", "r²SCAN+rVV10": 2.61, "HSE06-D3(BJ)": 2.25, "rev-vdW-DF2": 1.96, "RPBE": 0.92, "ωB97M-V": 2.64}, {"member": "en", "note": "[surface] + en → [vacancy] + GaF₃(en). In r²SCAN+rVV10 the vacancy can heal by 1.2 eV. The whole face can rebuild to a lower form.", "r²SCAN+rVV10": 2.8, "HSE06-D3(BJ)": 2.34, "rev-vdW-DF2": 2.08, "RPBE": 0.78, "ωB97M-V": 2.85}, {"member": "py", "note": "[surface] + pyridine → [vacancy] + GaF₃(py). In r²SCAN+rVV10 the vacancy can heal by 1.2 eV. The whole face can rebuild to a lower form.", "r²SCAN+rVV10": 3.1, "HSE06-D3(BJ)": 2.58, "rev-vdW-DF2": 2.31, "RPBE": 0.87, "ωB97M-V": 3.11}], "agreement": {"margin": 0.03, "all methods but RPBE": {"on_each_member's_sign": {"agree": 12, "disagree": 0}, "on_each_pair's_order": {"agree": 60, "disagree": 1, "too_close_to_tell": 5}}, "all methods": {"on_each_member's_sign": {"agree": 12, "disagree": 0}, "on_each_pair's_order": {"agree": 48, "disagree": 10, "too_close_to_tell": 8}}, "HSE06-D3(BJ) against r²SCAN+rVV10": {"on_each_member's_sign": {"agree": 12, "disagree": 0}, "on_each_pair's_order": {"agree": 62, "disagree": 0, "too_close_to_tell": 4}, "mean_difference": -0.492, "mean_absolute_difference_as_percent_of_the_mean_size": 15.2, "mean_absolute_difference_in_changes_between_members_as_percent_of_their_mean_size": 15.8}, "rev-vdW-DF2 against r²SCAN+rVV10": {"on_each_member's_sign": {"agree": 12, "disagree": 0}, "on_each_pair's_order": {"agree": 63, "disagree": 0, "too_close_to_tell": 3}, "mean_difference": -0.763, "mean_absolute_difference_as_percent_of_the_mean_size": 23.6, "mean_absolute_difference_in_changes_between_members_as_percent_of_their_mean_size": 13.7}, "ωB97M-V against r²SCAN+rVV10": {"on_each_member's_sign": {"agree": 12, "disagree": 0}, "on_each_pair's_order": {"agree": 62, "disagree": 0, "too_close_to_tell": 4}, "mean_difference": 0.0292, "mean_absolute_difference_as_percent_of_the_mean_size": 0.9, "mean_absolute_difference_in_changes_between_members_as_percent_of_their_mean_size": 7.1}, "RPBE against r²SCAN+rVV10": {"on_each_member's_sign": {"agree": 12, "disagree": 0}, "on_each_pair's_order": {"agree": 50, "disagree": 8, "too_close_to_tell": 8}, "mean_difference": -2.16, "mean_absolute_difference_as_percent_of_the_mean_size": 66.8, "mean_absolute_difference_in_changes_between_members_as_percent_of_their_mean_size": 51.7}}}]}